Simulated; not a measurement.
{"formula": "Cm3Re2O10", "space_group": "C2/m", "property": "orbital make-up of the electronic states", "method": {"name": "r²SCAN, with Löwdin's projections of the states", "program": "our DFT code", "known_error": "In our tests on 61 crystals, our DFT code and VASP agreed within 0.05 eV on a centre and 1 point on a share nine times in ten, but another choice of orbitals often changes a share by 10 to 60% of itself, and typically moves a centre by 0.1 eV, or by 0.3 for an early metal's d and 0.7 for a metal's p."}, "notes": ["Our DFT code projects the states on free atoms' orbitals, made orthogonal by Löwdin's method, and our own script averages over energy, so counts and shares are approximate.", "A shell's centre is the mean energy of the middle 80% of its filled states, over all its element's atoms, and its marks are the means around their 10% and 90% points. Its count includes its share of the bonds, so a formally empty shell has one too.", "What a shell has below the lowest energy that is counted, as in the 2s bands of N, O and F, is left out, so its count can be short.", "Energies are from the valence-band top, and states are counted down to −12 eV. A shell may have gaps between its marks, so its centre is a mean and needn't be a level. Weight in a distant band can pull a mark far out, and the centre too.", "In reality the 5f states of Cm are much changed by spin–orbit coupling and by correlation, which are left out, so their figures are only a rough guide.", "The shares of the highest filled and the lowest empty state are means over any states that are degenerate with them. Those within 0.3 eV can differ, since a flatter band nearby can outweigh that state.", "The rest of the states lies in shells that aren't named, such as most elements' outer s, or in no orbital, as between the atoms. Most metals' empty p shells aren't projected on, so their neighbours' counts and shares take in part of that weight.", "The d shell of Cm is wide enough to take in part of the neighbours' states, so its weight in the filled states can be too high.", "These states are calculated without spin–orbit coupling, which would split Re 5d.", "The remaining notes are on the crystal's structure and ground state.", "Nearly all the compounds of Cm from which the hull is built are copies of like elements' compounds, so a missing competing phase is likelier than usual.", "r²SCAN can choose the wrong magnetic order, or give one to a crystal that really has none."], "caution": "The crystal's structure or ground state is in some doubt; see the notes after the results.", "structure": {"cell": {"a": 7.744, "b": 7.657, "c": 7.084, "beta": 114.83}, "sites": [["Cm", "2a", 0, 0, 0], ["Cm", "4h", 0, 0.2563, 0.5], ["Re", "4i", 0.3664, 0, 0.8245], ["O", "4i", 0.0923, 0, 0.7176], ["O", "4i", 0.3327, 0, 0.5295], ["O", "4i", 0.348, 0, 0.0925], ["O", "8j", 0.1348, 0.2587, 0.2157]], "relaxed_in": "r²SCAN", "starting_structure": "a guess, made by putting other elements into another crystal's structure, with its cell estimated from like compounds, by learned potentials and a fit to DFT's volumes"}, "values": {"filled_shells": {"Cm 6d": {"electrons_per_atom": 1.1, "centre_eV": -4.75, "lower_mark_eV": -7.1, "upper_mark_eV": -2.2}, "Cm 5f": {"electrons_per_atom": 7.1, "centre_eV": -2.19, "lower_mark_eV": -3.4, "upper_mark_eV": -1.6}, "Re 5d": {"electrons_per_atom": 4.2, "centre_eV": -5.78, "lower_mark_eV": -7.5, "upper_mark_eV": -1.2}, "O 2p": {"electrons_per_atom": 4.8, "centre_eV": -4.26, "lower_mark_eV": -6.9, "upper_mark_eV": -2.0}}, "shares_within_0.3_eV_of_the_valence_band_top_percent": {"Re 5d": 46, "O 2p": 42, "Cm 6d": 5, "Cm 5f": 3, "the rest": 4}, "shares_within_0.3_eV_of_the_conduction_band_bottom_percent": {"Re 5d": 53, "O 2p": 36, "Cm 6d": 5, "Cm 5f": 2, "the rest": 4}, "shares_of_the_highest_filled_state_percent": {"O 2p": 49, "Re 5d": 43, "Cm 5f": 2, "Cm 6d": 2, "the rest": 4}, "shares_of_the_lowest_empty_state_percent": {"Re 5d": 54, "O 2p": 34, "Cm 6d": 6, "Cm 5f": 1, "the rest": 5}}, "ground_state": {"method": "r²SCAN", "program": "our DFT code", "energy_above_hull_meV_per_atom": 10, "magnetic_order": "antiferromagnetic"}, "notes_on_the_results": {"notes": ["The remaining notes are on the crystal's structure and ground state.", "The ground state's band edges weren't searched for again with spin–orbit coupling, so its gap with that may be too wide.", "In r²SCAN, a gap as narrow as this crystal's is often half the real one, or less."]}, "run_times": {"this_property": ["Our DFT code, r²SCAN single point with density of states (30 atoms, 100 k-points, 648-point k-mesh for the density of states, spin-polarised): 5.0 min on 16 vCPUs (Intel Xeon)."]}}